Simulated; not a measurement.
{"material": "P-4m2 AlInAs₂(112) [zincblende (110)] on I4₁/amd ScVO₄(101)", "family": "junctions of semiconductors and insulators", "design": {"substrate": "ScVO4", "film": "AlInAs2", "fit": 1}, "method": "One abrupt interface between two stoichiometric slabs in vacuum, at 0 K, with the film strained to the substrate. Indices are on the axes of each space group's standard setting. Each crystal was relaxed beforehand in r²SCAN+rVV10 in VASP. The learned potential PET-MAD ranked its faces and endings, and with D3 chose the arrangement, and but for magnetic metals and some other magnets set the film's thinning and inner displacements and each slab's far face, which DFT holds as they are. r²SCAN+rVV10 in our DFT code (PAW, 480 eV, dipole correction) relaxed up to 6 Å on each side of the interface, and the same atoms of each slab alone, for up to three pairs of endings. The values are those of the pair with the highest work of separation less the cost of its two cuts, which is the potential's less what the bare slabs gain in DFT. Band edges are those of the unstrained bulk crystals in HSE06, plus any spin–orbit shift from r²SCAN in VASP, lined up by the atoms' potentials in each slab's middle, and followed to the interface along any field there.", "check_against_measurements": {"summary": "The valence offsets were compared with published measurements on 103 pairs, whatever face was measured, and the conduction offsets on 40, many of them derived from measured gaps. They were 0.91 and 0.93 eV off (root mean square). Half of the valence offsets were within 0.38 eV, but 19 missed by over 1 eV, and the worst by 3.9 eV. Sorted afterwards, those with a face that is said to be made neutral by a partly filled plane, or with a warning of a field, did no better than predicting no change, and those with a gap of over 6 eV were about 1.2 eV off. The work and the dipole are unchecked. About a fifth of the library was added after this comparison: most of its magnets, ordered alloys and semimetals, every crystal of over 24 atoms, and those with Pr, Nd or a noble gas.", "properties": {"valence offset": {"bar": "missed, with a mean error in a change of 0.92 eV, against a bar of 0.35 and 1.76 for predicting no change", "least_change_taken_as_resolved": "0.95 eV"}, "conduction offset": {"bar": "missed, with a mean error in a change of 0.70 eV, against a bar of 0.35 and 1.42 for predicting no change", "least_change_taken_as_resolved": "0.95 eV"}}}, "warnings": ["AlInAs₂ is a small ordered cell, which stands for a crystal whose mixed atoms are usually disordered. Its gap and band edges may differ from a random one's by a few tenths of an eV.", "Nothing tests how far the two crystals would react in time, or whether this interface could be grown. Other faces, endings or oxygen contents can give very different values."], "caution": "Some of these results are doubtful; see the notes after them.", "substrate": {"formula": "ScVO4", "space_group": "I4_1/amd", "lattice_lengths_A": [6.775, 6.775, 6.118], "face": "(101)", "cells_in_the_ending": 1, "outer_planes_before_relaxing": "Sc, O₃ at 0.4 Å, VO at 1.1 Å, VO at 2.3 Å", "on_the_relaxed_bare_face": "each element's outermost atom lies at a depth of 0.0 Å for O, 0.2 Å for Sc and 0.8 Å for V", "hse06_gap_eV": 4.14, "r2scan_rvv10_gap_without_spin_orbit_coupling_eV": 2.99, "spin_orbit_coupling_included": false, "bare_ionisation_energy_eV": 7.41, "bare_electron_affinity_eV": 3.27}, "film": {"formula": "AlInAs2", "space_group": "P-4m2", "lattice_lengths_A": [4.14, 4.14, 5.898], "face": "(112)", "cells_in_the_ending": 1, "outer_planes_before_relaxing": "AlInAs₂, AlInAs₂ at 2.2 Å", "on_the_relaxed_bare_face": "each element's outermost atom lies at a depth of 0.0 Å for As, 0.8 Å for In and 0.8 Å for Al", "note": "The lattice lengths are the unstrained crystal's, and the bare levels the strained film's.", "hse06_gap_eV": 1.4, "r2scan_rvv10_gap_without_spin_orbit_coupling_eV": 1.22, "spin_orbit_coupling_included": true, "bare_ionisation_energy_eV": 5.27, "bare_electron_affinity_eV": 3.87}, "fit": "2 cells of AlInAs₂(112) on 3 of ScVO₄(101), with [1-10] along [1-1-1], in 92.8 Å² and 232 atoms; the film is strained by +0.0% and −4.7% in the plane and +1.9% along its normal", "values": {"valence_offset_eV": 3.5, "conduction_offset_eV": 0.76, "work_of_separation_J_per_m2": 0.57, "shortest_distance_across_A": 1.85, "interface_dipole_eV": 1.36, "alignment": "staggered (type II), with the lower conduction edge in ScVO₄ and the higher valence edge in AlInAs₂"}, "standard_errors": {}, "definitions": {"valence_offset_eV": "The film's valence edge less the substrate's.", "conduction_offset_eV": "The film's conduction edge less the substrate's.", "work_of_separation_J_per_m2": "The energy to part the interface into two relaxed slabs, with the film still strained.", "shortest_distance_across_A": "The shortest distance between an atom of the substrate and one of the film.", "interface_dipole_eV": "How far joining raises the film's levels against the substrate's, from where a common vacuum level puts them."}, "search": ["the learned potential PET-MAD, with D3's dispersion, relaxed 32 placings, and has a work of separation of 0.70 J/m² for this one", "ScVO₄ ends, before relaxing and in one cell of its face, in Sc, O₃ at 0.4 Å, VO at 1.1 Å, VO at 2.3 Å", "AlInAs₂ ends, before relaxing and in one cell of its face, in AlInAs₂, AlInAs₂ at 2.2 Å", "AlInAs₂'s indices are on its ordered cell's axes, and its (112) is the (110) face of its parent zincblende"], "other_endings": [], "bonding": "shortest distance across 1.85 Å (Al–O, the film's atom first); contacts within 1.17 times their covalent radii and 0.7 Å of both atoms' shortest: Al–O 2.2 per nm² at 1.85 Å, As–Sc 3.2 per nm² at 2.64–3.34 Å", "structure": {"cell_A": [[5.684, 0.0, 0.0], [-0.746, 16.321, 0.0], [0.0, 0.0, 53.76]], "symbols": "Sc O O O O V V O O O O Sc Sc O O O O V V O O O O Sc Sc O O O O V V O O O O Sc Sc O O O O V V O O O O Sc Sc O O O O V V O O O O Sc Sc O O O O V V O O O O Sc Sc O O O O V V O O O O Sc Sc O O O O V V O O O O Sc Sc O O O O V V O O O O Sc Sc O O O O V V O O O O Sc Sc O O O O V V O O O O Sc Sc O O O O V V O O O O Sc As In Al As As In Al As As In Al As As In Al As As In Al As As In Al As As In Al As As In Al As As In Al As As In Al As As In Al As As In Al As As In Al As As In Al As As In Al As As In Al As As In Al As As In Al As As In Al As As In Al As As In Al As As In Al As", "substrate_atoms": 144, "positions_from_the_learned_potential_A": [[1.3, 0.97, 6.81], [5.57, 2.42, 6.56], [3.92, 4.63, 6.57], [1.24, 5.14, 7.08], [2.87, 2.13, 7.26], [4.25, 3.16, 7.33], [1.34, 5.21, 8.72], [1.1, 0.82, 8.82], [4.39, 3.26, 9.06], [3.98, 0.38, 9.48], [1.52, 3.7, 9.48], [2.61, 1.94, 9.79], [5.36, 3.98, 10.89], [2.27, 0.04, 11.26], [0.7, 2.16, 11.26], [3.55, 2.64, 11.49], [1.18, 5.09, 11.98], [0.9, 0.67, 12.05], [3.74, 2.78, 13.18], [5.11, 3.79, 13.25], [1.09, 0.81, 13.73], [2.37, 3.39, 13.99], [3.93, 1.29, 13.99], [0.9, 4.89, 14.32], [2.1, 1.56, 15.45], [0.62, 3.05, 15.77], [4.75, 5.15, 15.77], [0.26, 0.19, 16.03], [3.57, 2.65, 16.52], [4.94, 3.67, 16.59], [0.45, 0.33, 17.72], [1.82, 1.35, 17.79], [5.11, 3.8, 18.29], [4.76, 0.94, 18.51], [2.27, 4.28, 18.53], [3.31, 2.46, 18.85], [0.45, 4.49, 19.98], [3.07, 0.57, 20.31], [1.5, 2.69, 20.33], [4.29, 3.21, 20.6], [0.3, 0.1, 20.97], [1.68, 1.17, 21.08], [4.44, 3.36, 22.3], [0.14, 4.43, 22.29], [1.77, 1.17, 22.74], [3.0, 3.95, 22.99], [4.78, 1.87, 22.97], [5.66, 0.05, 23.04], [2.95, 6.41, 6.81], [1.53, 7.86, 6.56], [-0.12, 10.07, 6.57], [2.88, 10.58, 7.08], [4.52, 7.57, 7.26], [0.21, 8.6, 7.33], [2.98, 10.65, 8.72], [2.74, 6.26, 8.82], [0.35, 8.7, 9.06], [-0.06, 5.82, 9.48], [3.16, 9.14, 9.48], [4.25, 7.38, 9.79], [1.33, 9.42, 10.89], [3.92, 5.48, 11.26], [2.35, 7.6, 11.26], [5.2, 8.08, 11.49], [2.82, 10.53, 11.98], [2.55, 6.11, 12.05], [-0.3, 8.22, 13.18], [1.07, 9.23, 13.25], [2.74, 6.25, 13.73], [4.02, 8.83, 13.99], [-0.1, 6.73, 13.99], [2.55, 10.33, 14.32], [3.74, 7.0, 15.45], [2.27, 8.49, 15.77], [0.71, 10.59, 15.77], [1.9, 5.63, 16.03], [5.22, 8.09, 16.52], [0.9, 9.11, 16.59], [2.1, 5.77, 17.72], [3.46, 6.79, 17.79], [1.04, 9.16, 18.33], [0.73, 6.4, 18.47], [3.96, 9.73, 18.47], [4.92, 7.84, 18.72], [2.19, 10.0, 19.93], [4.76, 6.09, 20.28], [3.46, 8.29, 20.27], [1.31, 8.86, 21.56], [1.95, 5.81, 20.9], [3.41, 6.76, 21.04], [0.82, 8.86, 23.15], [1.79, 10.0, 24.05], [3.49, 6.76, 22.7], [4.96, 9.47, 23.12], [1.0, 7.15, 23.95], [1.76, 5.48, 22.91], [4.6, 11.85, 6.81], [3.18, 13.3, 6.56], [1.53, 15.51, 6.57], [4.53, 16.02, 7.08], [0.48, 13.01, 7.26], [1.86, 14.04, 7.33], [4.63, 16.09, 8.72], [4.39, 11.7, 8.82], [2.0, 14.14, 9.06], [1.59, 11.26, 9.48], [4.81, 14.58, 9.48], [0.22, 12.82, 9.79], [2.97, 14.86, 10.89], [-0.12, 10.92, 11.26], [3.99, 13.04, 11.26], [1.16, 13.52, 11.49], [4.47, 15.97, 11.98], [4.19, 11.55, 12.05], [1.35, 13.66, 13.18], [2.72, 14.67, 13.25], [4.38, 11.69, 13.73], [-0.02, 14.27, 13.99], [1.54, 12.17, 13.99], [4.19, 15.77, 14.32], [-0.3, 12.44, 15.45], [3.91, 13.93, 15.77], [2.35, 16.03, 15.77], [3.55, 11.07, 16.03], [1.18, 13.53, 16.52], [2.55, 14.55, 16.59], [3.74, 11.21, 17.72], [5.11, 12.23, 17.79], [2.66, 14.63, 18.32], [2.39, 11.8, 18.6], [-0.15, 15.14, 18.52], [0.88, 13.32, 18.9], [3.76, 15.38, 19.92], [0.55, 11.33, 20.28], [4.63, 13.49, 20.25], [1.62, 14.02, 20.87], [3.46, 10.98, 21.25], [4.89, 12.01, 21.08], [1.98, 14.17, 22.52], [3.39, 15.13, 22.47], [-0.51, 12.24, 22.69], [0.72, 14.84, 23.7], [2.37, 12.69, 23.16], [3.55, 11.03, 23.41], [4.76, 8.75, 47.2], [0.34, 6.64, 46.39], [0.47, 2.6, 46.36], [4.77, 4.47, 46.99], [2.29, 2.6, 44.78], [3.53, 8.71, 44.84], [3.67, 4.59, 44.79], [2.16, 6.52, 44.58], [5.04, 4.65, 42.72], [0.92, 2.57, 42.56], [0.72, 6.65, 42.58], [4.85, 8.55, 42.54], [2.12, 6.67, 40.58], [3.69, 4.6, 40.48], [3.49, 8.66, 40.49], [2.33, 2.41, 40.39], [4.87, 8.7, 38.46], [0.76, 6.62, 38.36], [0.93, 2.52, 38.37], [5.08, 4.44, 38.27], [2.31, 2.56, 36.34], [3.51, 8.65, 36.24], [3.68, 4.55, 36.26], [2.15, 6.46, 36.16], [5.06, 4.59, 34.22], [0.94, 2.51, 34.12], [0.75, 6.57, 34.14], [4.9, 8.49, 34.04], [2.13, 6.61, 32.11], [3.69, 4.54, 32.01], [3.5, 8.6, 32.02], [1.96, 10.51, 31.92], [4.95, 8.61, 30.11], [0.82, 6.52, 29.83], [0.92, 2.48, 29.9], [5.05, 4.4, 29.77], [2.4, 2.54, 27.93], [3.48, 8.55, 28.02], [3.7, 4.59, 27.66], [2.06, 6.43, 27.54], [4.88, 4.61, 25.51], [0.43, 10.47, 25.99], [0.37, 6.77, 25.62], [4.45, 8.52, 25.69], [5.13, 0.59, 47.2], [-0.04, 14.8, 46.39], [0.09, 10.76, 46.36], [4.4, 12.63, 46.99], [1.92, 10.76, 44.78], [3.91, 0.55, 44.84], [3.3, 12.75, 44.79], [1.79, 14.69, 44.58], [4.67, 12.81, 42.72], [0.55, 10.73, 42.56], [0.35, 14.81, 42.58], [5.23, 0.39, 42.54], [1.75, 14.83, 40.58], [3.32, 12.76, 40.48], [3.87, 0.5, 40.49], [1.96, 10.58, 40.39], [5.25, 0.54, 38.46], [0.38, 14.78, 38.36], [0.56, 10.69, 38.37], [4.71, 12.6, 38.27], [1.94, 10.72, 36.34], [3.88, 0.49, 36.24], [3.31, 12.71, 36.26], [1.78, 14.62, 36.16], [4.69, 12.75, 34.22], [0.57, 10.67, 34.12], [0.37, 14.74, 34.14], [5.27, 0.33, 34.04], [1.75, 14.77, 32.11], [3.32, 12.7, 32.01], [3.87, 0.44, 32.02], [2.34, 2.35, 31.92], [5.25, 0.46, 29.98], [0.45, 14.72, 29.79], [0.53, 10.66, 29.95], [4.71, 12.58, 29.82], [1.99, 10.67, 28.03], [3.81, 0.34, 27.78], [3.39, 12.63, 27.73], [1.76, 14.46, 27.51], [4.56, 12.53, 25.61], [0.61, 2.53, 26.05], [0.29, 14.51, 25.44], [5.31, 0.19, 25.69]], "relaxed_positions_A": [[1.3, 0.97, 6.81], [5.57, 2.42, 6.56], [3.92, 4.63, 6.57], [1.24, 5.14, 7.08], [2.87, 2.13, 7.26], [4.25, 3.16, 7.33], [1.34, 5.21, 8.72], [1.1, 0.82, 8.82], [4.39, 3.26, 9.06], [3.98, 0.38, 9.48], [1.52, 3.7, 9.48], [2.61, 1.94, 9.79], [5.36, 3.98, 10.89], [2.27, 0.04, 11.26], [0.7, 2.16, 11.26], [3.55, 2.64, 11.49], [1.18, 5.09, 11.98], [0.9, 0.67, 12.05], [3.74, 2.78, 13.18], [5.11, 3.79, 13.25], [1.09, 0.81, 13.73], [2.37, 3.39, 13.99], [3.93, 1.29, 13.99], [0.9, 4.89, 14.32], [2.1, 1.56, 15.45], [0.62, 3.05, 15.77], [4.75, 5.15, 15.77], [0.26, 0.19, 16.03], [3.57, 2.65, 16.52], [4.94, 3.67, 16.59], [0.45, 0.33, 17.72], [1.82, 1.35, 17.79], [5.13, 3.82, 18.27], [4.77, 0.97, 18.48], [2.29, 4.29, 18.51], [3.31, 2.45, 18.87], [0.45, 4.5, 20.0], [3.08, 0.57, 20.28], [1.52, 2.7, 20.31], [4.32, 3.2, 20.57], [0.31, 0.11, 20.93], [1.69, 1.17, 21.06], [4.44, 3.36, 22.28], [0.15, 4.45, 22.23], [1.8, 1.17, 22.71], [2.98, 3.92, 22.92], [4.79, 1.86, 22.91], [5.69, 0.05, 23.04], [2.95, 6.41, 6.81], [1.53, 7.86, 6.56], [-0.12, 10.07, 6.57], [2.88, 10.58, 7.08], [4.52, 7.57, 7.26], [0.21, 8.6, 7.33], [2.98, 10.65, 8.72], [2.74, 6.26, 8.82], [0.35, 8.7, 9.06], [-0.06, 5.82, 9.48], [3.16, 9.14, 9.48], [4.25, 7.38, 9.79], [1.33, 9.42, 10.89], [3.92, 5.48, 11.26], [2.35, 7.6, 11.26], [5.2, 8.08, 11.49], [2.82, 10.53, 11.98], [2.55, 6.11, 12.05], [-0.3, 8.22, 13.18], [1.07, 9.23, 13.25], [2.74, 6.25, 13.73], [4.02, 8.83, 13.99], [-0.1, 6.73, 13.99], [2.55, 10.33, 14.32], [3.74, 7.0, 15.45], [2.27, 8.49, 15.77], [0.71, 10.59, 15.77], [1.9, 5.63, 16.03], [5.22, 8.09, 16.52], [0.9, 9.11, 16.59], [2.1, 5.77, 17.72], [3.46, 6.79, 17.79], [1.05, 9.16, 18.32], [0.73, 6.4, 18.47], [3.97, 9.72, 18.46], [4.92, 7.83, 18.75], [2.2, 9.99, 19.94], [4.73, 6.08, 20.26], [3.49, 8.29, 20.26], [1.32, 8.77, 21.48], [1.93, 5.81, 20.9], [3.39, 6.77, 21.05], [0.82, 8.86, 23.08], [1.78, 10.02, 23.93], [3.5, 6.74, 22.7], [4.96, 9.46, 22.97], [0.99, 7.18, 23.9], [1.75, 5.47, 22.94], [4.6, 11.85, 6.81], [3.18, 13.3, 6.56], [1.53, 15.51, 6.57], [4.53, 16.02, 7.08], [0.48, 13.01, 7.26], [1.86, 14.04, 7.33], [4.63, 16.09, 8.72], [4.39, 11.7, 8.82], [2.0, 14.14, 9.06], [1.59, 11.26, 9.48], [4.81, 14.58, 9.48], [0.22, 12.82, 9.79], [2.97, 14.86, 10.89], [-0.12, 10.92, 11.26], [3.99, 13.04, 11.26], [1.16, 13.52, 11.49], [4.47, 15.97, 11.98], [4.19, 11.55, 12.05], [1.35, 13.66, 13.18], [2.72, 14.67, 13.25], [4.38, 11.69, 13.73], [-0.02, 14.27, 13.99], [1.54, 12.17, 13.99], [4.19, 15.77, 14.32], [-0.3, 12.44, 15.45], [3.91, 13.93, 15.77], [2.35, 16.03, 15.77], [3.55, 11.07, 16.03], [1.18, 13.53, 16.52], [2.55, 14.55, 16.59], [3.74, 11.21, 17.72], [5.11, 12.23, 17.79], [2.68, 14.64, 18.31], [2.39, 11.8, 18.58], [-0.14, 15.14, 18.52], [0.86, 13.32, 18.93], [3.73, 15.34, 19.99], [0.56, 11.32, 20.28], [4.67, 13.47, 20.25], [1.66, 14.03, 20.82], [3.46, 10.99, 21.25], [4.9, 11.98, 21.09], [2.01, 14.17, 22.5], [3.43, 15.14, 22.37], [-0.47, 12.23, 22.69], [0.77, 14.85, 23.67], [2.43, 12.71, 23.13], [3.58, 10.99, 23.45], [4.76, 8.75, 47.17], [0.34, 6.64, 46.37], [0.47, 2.59, 46.34], [4.77, 4.47, 46.97], [2.29, 2.6, 44.75], [3.53, 8.7, 44.81], [3.67, 4.58, 44.77], [2.16, 6.52, 44.55], [5.04, 4.65, 42.69], [0.92, 2.57, 42.53], [0.72, 6.64, 42.55], [4.85, 8.55, 42.51], [2.12, 6.67, 40.55], [3.69, 4.6, 40.45], [3.49, 8.66, 40.47], [2.33, 2.41, 40.37], [4.87, 8.7, 38.43], [0.76, 6.62, 38.33], [0.93, 2.52, 38.35], [5.08, 4.44, 38.25], [2.31, 2.56, 36.32], [3.51, 8.65, 36.22], [3.68, 4.55, 36.23], [2.15, 6.46, 36.13], [5.06, 4.59, 34.2], [0.94, 2.51, 34.1], [0.75, 6.57, 34.11], [4.9, 8.49, 34.01], [2.13, 6.61, 32.08], [3.69, 4.54, 31.98], [3.5, 8.6, 32.0], [1.96, 10.51, 31.9], [4.94, 8.61, 30.06], [0.81, 6.52, 29.82], [0.92, 2.5, 29.87], [5.04, 4.4, 29.74], [2.38, 2.57, 27.87], [3.47, 8.56, 27.97], [3.72, 4.62, 27.63], [2.03, 6.45, 27.5], [4.86, 4.64, 25.43], [0.43, 10.54, 26.01], [0.36, 6.81, 25.6], [4.46, 8.62, 25.64], [5.13, 0.59, 47.17], [-0.04, 14.8, 46.37], [0.09, 10.76, 46.34], [4.4, 12.63, 46.97], [1.92, 10.76, 44.75], [3.91, 0.54, 44.81], [3.3, 12.74, 44.77], [1.79, 14.68, 44.55], [4.66, 12.81, 42.69], [0.55, 10.73, 42.53], [0.35, 14.8, 42.55], [5.23, 0.39, 42.51], [1.75, 14.83, 40.55], [3.32, 12.76, 40.45], [3.87, 0.5, 40.47], [1.96, 10.57, 40.37], [5.25, 0.54, 38.43], [0.38, 14.78, 38.33], [0.56, 10.68, 38.35], [4.71, 12.6, 38.25], [1.94, 10.72, 36.32], [3.88, 0.49, 36.22], [3.31, 12.71, 36.23], [1.78, 14.62, 36.13], [4.69, 12.75, 34.2], [0.57, 10.67, 34.1], [0.37, 14.73, 34.11], [5.27, 0.33, 34.01], [1.75, 14.77, 32.08], [3.32, 12.7, 31.98], [3.87, 0.44, 32.0], [2.34, 2.35, 31.9], [5.26, 0.47, 29.95], [0.44, 14.73, 29.79], [0.52, 10.67, 29.93], [4.71, 12.59, 29.79], [2.0, 10.69, 28.01], [3.81, 0.38, 27.77], [3.39, 12.66, 27.72], [1.77, 14.49, 27.49], [4.57, 12.59, 25.57], [0.63, 2.58, 25.97], [0.31, 14.58, 25.43], [5.3, 0.23, 25.64]], "largest_force_eV_per_A": 0.026}, "notes_on_the_results": {"warnings": ["The joined cell has rearranged, moving an atom of O in ScVO₄ by 1.6 Å, and another search could end elsewhere."]}, "run_times": ["structure search with the learned potential PET-MAD and D3 (232 atoms): 776 s on 16 vCPUs (AMD EPYC).", "r²SCAN+rVV10 potentials and edges of a bulk crystal in our DFT code, 2 runs (4 to 12 atoms): 4 to 7 s each on 16 vCPUs (AMD EPYC).", "HSE06 band edges of a bulk crystal in our DFT code, 2 runs (4 to 12 atoms): 7 to 10 s each on 16 vCPUs (AMD EPYC).", "r²SCAN+rVV10 relaxation of a slab in our DFT code, 3 runs (88 to 232 atoms): 170 to 2,942 s each on 16 vCPUs (AMD EPYC, Intel Xeon).", "r²SCAN+rVV10 single point of a slab in our DFT code, 3 runs (88 to 232 atoms): 156 to 315 s each on 16 vCPUs (AMD EPYC, Intel Xeon)."]}